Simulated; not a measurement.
{"formula": "Bi3Sb2", "space_group": "Cm", "property": "orbital make-up of the electronic states", "method": {"name": "r²SCAN+rVV10, with Löwdin's projections of the states", "program": "our DFT code", "known_error": "In our tests on 61 crystals, our DFT code and VASP agreed within 0.05 eV on a centre and 1 point on a share nine times in ten, but another choice of orbitals often changes a share by 10 to 60% of itself, and typically moves a centre by 0.1 eV, or by 0.3 for an early metal's d and 0.7 for a metal's p."}, "notes": ["Our DFT code projects the states on free atoms' orbitals, made orthogonal by Löwdin's method, and our own script averages over energy, so counts and shares are approximate.", "A shell's centre is the mean energy of the middle 80% of its filled states, over all its element's atoms, and its marks are the means around their 10% and 90% points. Its count includes its share of the bonds, so a formally empty shell has one too.", "Energies are from the Fermi level, and states are counted down to −17 eV. A shell may have gaps between its marks, so its centre is a mean and needn't be a level. Weight in a distant band can pull a mark far out, and the centre too.", "Densities of states are of both spins, and are converged to about 5%, except beside narrow peaks and in dips. Those at the Fermi level are averaged over about 0.1 eV, so beside a steep edge they take in its tail.", "The rest of the states lies in shells that aren't named, such as most elements' outer s, or in no orbital, as between the atoms.", "These states are calculated without spin–orbit coupling, which would split Bi 6p and Sb 5p."], "caution": "The crystal's structure or ground state is in some doubt; see the notes after the results.", "structure": {"cell": {"a": 7.698, "b": 22.258, "c": 4.692, "beta": 123.08}, "sites": [["Bi", "2a", 0, 0, 0], ["Bi", "2a", 0.4739, 0, 0.4061], ["Bi", "4b", 0.0038, 0.1992, -0.0019], ["Bi", "4b", 0.004, 0.3973, -0.0033], ["Sb", "4b", 0.4679, 0.3999, 0.3966], ["Sb", "4b", 0.4686, 0.2012, 0.396]], "relaxed_in": "r²SCAN+rVV10", "starting_structure": "a guess, made by putting other elements into another crystal's structure, and relaxing or resizing it with learned potentials"}, "values": {"filled_shells": {"Bi 6s": {"electrons_per_atom": 1.9, "centre_eV": -11.04, "lower_mark_eV": -12.7, "upper_mark_eV": -5.9}, "Bi 6p": {"electrons_per_atom": 3.0, "centre_eV": -3.01, "lower_mark_eV": -7.6, "upper_mark_eV": -1.1}, "Sb 5s": {"electrons_per_atom": 1.8, "centre_eV": -9.14, "lower_mark_eV": -12.1, "upper_mark_eV": -4.9}, "Sb 5p": {"electrons_per_atom": 3.3, "centre_eV": -2.74, "lower_mark_eV": -7.1, "upper_mark_eV": -0.9}}, "states_at_the_fermi_level_per_eV_per_atom": 0.031, "mean_states_per_eV_per_atom_in_ranges_from_the_fermi_level": {"−1.5 to 0 eV": 0.45, "−0.3 to 0 eV": 0.12, "0 to 0.3 eV": 0.039, "0 to 1.5 eV": 0.5}, "shares_at_the_fermi_level_percent": {"Sb 5p": 46, "Bi 6p": 37, "Bi 6s": 11, "Sb 5s": 4, "the rest": 2}, "states_at_the_fermi_level_per_eV_per_atom_of_its_element": {"Bi 6s": 0.005, "Bi 6p": 0.019, "Sb 5s": 0.003, "Sb 5p": 0.036}}, "ground_state": {"method": "r²SCAN+rVV10", "program": "our DFT code", "energy_above_hull_meV_per_atom": 7, "magnetic_order": "none"}, "notes_on_the_results": {"notes": ["Within 1.5 eV of the Fermi level the density of states, per eV and atom and averaged over about 0.1 eV, is highest (0.78) at +0.90 eV. Within 1.5 eV of the Fermi level it is lowest (0.020) at +0.05 eV.", "The remaining notes are on the crystal's structure and ground state.", "The ground state's bands, in r²SCAN+rVV10, touch or overlap only slightly, and that functional can close a real gap."]}, "run_times": {"this_property": ["Our DFT code, r²SCAN+rVV10 single point with density of states (10 atoms, 7×7×7 k-mesh, 14×14×14 k-mesh for the density of states): 3.1 min on 16 vCPUs (AMD EPYC)."]}}